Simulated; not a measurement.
{"reaction": "WBr5 + HN(CH3)2 → W(N(CH3)2)Br4 + HBr", "what": "Protolysis in the gas: the N(CH3)2 of HN(CH3)2 takes the place of Br on W, and that leaves with its H.", "about": "One reaction of two uncharged molecules in the gas. The first is a precursor for atomic layer or chemical vapour deposition, a fragment of one or the product of its earlier exchanges, and the other a co-reactant, etchant, by-product or radical that it may meet. Such reactions run where doses overlap, and are only analogues of those on a surface. The reaction was listed by rule, so the same pair may react faster in another way, and its molecules may never have been made. Each is taken as a monomer, though some, such as BH3 and many of Al's, dimerise. Formulas show which atoms are joined, and no multiple bonds.", "method": {"program": "PySCF 2.15.1, in Gaussian basis sets with density fitting. Elements beyond Kr have scalar-relativistic core potentials, and lighter ones no relativity.", "search": "The learned potential OrbMol-v2 searched each molecule's shapes, conformers and spins. It sought the path from random guesses with the bonds half made, and by drawing the free molecules together, and followed each saddle down on both sides. Isomers of one complex are taken to interconvert freely.", "structures": "The lowest few forms of each molecule and the lowest path's saddles were relaxed in ωB97X-D3(BJ), in def2-TZVP with def2-SVP on C and H. So were that path's intermediates, and the reactants' complex and the deepest one where the potential binds them by over 34 kJ/mol, in one whole spin. That functional also gave the harmonic vibrations (by finite differences), the dipoles, the Mayer bond orders and the Hirshfeld charges, whose free atoms are spherical, spin-restricted Hartree–Fock ones.", "energies": "Single points on those structures in def2-TZVPD, with no counterpoise correction. ωB97M-V is the main method, and each molecule has the spin that is lowest in it. Open shells are unrestricted, and so is a singlet saddle, pair's complex or molecule with a partly filled d shell, where ωB97X-D3(BJ) finds that lower. Those states were tested for stability only in that functional, from which the others start. The d⁰ molecules of Cr, Ru and Os were tested too, unless a doubt says otherwise, but are taken as open shells only where all four functionals prefer that by 8 kJ/mol or more, since exact exchange favours it. Other singlet molecules are restricted and untested. r²SCAN has no exact exchange, and usually puts barriers too low. Spin–orbit coupling is left out, but for the levels of free O, OH and halogen atoms, which are from separate first-order PBE0 runs in our DFT code.", "thermal_terms": "Ideal gases at 1 bar, of rigid rotors with unscaled harmonic vibrations, each in one conformer. The entropy of modes under about 100 cm⁻¹ is damped by Grimme's formula. All the methods share these terms.", "rates": "Transition-state theory from the free reactants over each saddle, with Eckart's tunnelling. That is in series with their meeting, as hard spheres 5 Å across, and with the products' parting, by detailed balance with such a meeting (or for a single product, with its falling apart at kT/h). They're forward rates, in the limit of high pressure, with any complex in a steady state. An error of 10 kJ/mol changes one eightfold at 300 °C. The shared entropies' error can be tenfold too, and isn't in the spread."}, "known_errors": ["Against measurements on small molecules, ωB97M-V missed three of our five marks. Its reaction enthalpies are off by 7 kJ/mol on average (8%) in 27 cases with no transition metal, which passed, and by 20 (24%) in 14 with one, which missed. Its 16 rates of abstraction are off threefold on average, which passed. Its 12 other rates are off twentyfold, and their changes between like cases by 106%, which missed. The worst are its only two of transition metals: Ti(NMe2)4 with NH3 is ten million times too slow, for no known reason, and Fe(CO)4 with H2, which changes spin, 20,000 times too fast. Its 20 activation energies are off by 7 kJ/mol (42%), which missed. In that order CCSD(T), which lacks that Ti case, is off by 6%, 16%, elevenfold, eightfold and 21%. Four more cases have no calculated rate. Nearly all the rates are of silanes and germanes, and none is of Mo, W, Ru, Rh or Ir, nor of an exchange between centres, a silylation, an addition to an oxo or a transfer of O.", "In 47 random cases with a rate, most of them small, a separate search from other random starts gave one over ten times higher in 1 (2%), by 300,000 times, and over ten times lower in 2.", "DFT refines only the potential's lowest saddle for a stage, unless that fails. "], "molecules": {"WBr5": {"spin": "doublet", "reacting_bonds": ["W–Br 2.39 Å, order 1.20"], "charges_e": ["W +0.39"], "dipole_D": 1.19, "symmetry_number": 2}, "HN(CH3)2": {"spin": "singlet", "reacting_bonds": ["H–N 1.01 Å, order 0.98"], "dipole_D": 1.07, "symmetry_number": 1}, "W(N(CH3)2)Br4": {"spin": "doublet", "reacting_bonds": ["W–N 1.85 Å, order 1.39"], "charges_e": ["W +0.45"], "dipole_D": 5.65, "symmetry_number": 2}, "HBr": {"spin": "singlet", "reacting_bonds": ["H–Br 1.42 Å, order 0.99"], "dipole_D": 0.95, "symmetry_number": 1}}, "reaction_enthalpy_at_298_K_kJ_mol": {"ωB97M-V": -39.7, "PW6B95-D3(BJ)": -24.9, "PBE0-D3(BJ)": -28.5, "r²SCAN-D4": -27.5, "range": "14.8 kJ/mol, 49% of their mean size", "signs": "agree"}, "of_which_zero_point_kJ_mol": -12.9, "reaction_entropy_at_298_K_J_mol_K": -15.4, "ωB97M-V_reaction_free_energy_at_1_bar_kJ_mol": {"100 °C": -33.7, "200 °C": -31.8, "300 °C": -30.2, "400 °C": -28.6}, "paths": [{"whole_spin": "doublet", "tries": 152, "path": "The lowest that one search found. A lower one may exist.", "another_search": "Those tries were in two searches, and the other's path is 1.0 powers of ten slower at 300 °C in ωB97M-V.", "stages": [{"saddle_between": "the reactants' complex and the products' complex, by descents on the potential, whose saddle is like this one", "imaginary_mode_cm-1": "742i", "enthalpy_over_the_free_reactants_at_298_K_kJ_mol": {"ωB97M-V": 19.2, "PW6B95-D3(BJ)": 20.6, "PBE0-D3(BJ)": 15.6, "r²SCAN-D4": 14.3, "range": "6.3 kJ/mol, 36% of their mean size", "signs": "agree"}, "of_which_zero_point_kJ_mol": -10.2, "entropy_at_298_K_J_mol_K": -181.8, "parting": ["W–Br 2.82 Å, order 0.46", "H–N 1.58 Å, order 0.16"], "forming": ["W–N 2.00 Å, order 0.99", "H–Br 1.54 Å, order 0.72"], "charge_on_the_first_reactants_atoms_e": -0.13, "spin_on_them": 1.01, "structure_Å": "W 0.00 0.00 0.00; Br 0.71 -1.50 -1.81; Br 1.80 -0.75 1.38; Br 0.86 1.95 -1.15; Br -2.22 0.47 -1.67; Br -0.71 1.56 1.79; C -2.66 -0.86 1.38; H -2.40 -0.77 2.44; H -3.05 0.11 1.04; H -3.43 -1.63 1.24; N -1.46 -1.22 0.61; H -2.07 -0.77 -0.78; C -1.09 -2.63 0.86; H -1.96 -3.27 0.64; H -0.80 -2.75 1.91; H -0.26 -2.94 0.22"}], "lowest_complexes_found": [{"what": "the reactants' complex", "enthalpy_over_the_free_reactants_at_298_K_kJ_mol": {"ωB97M-V": -123.9, "PW6B95-D3(BJ)": -119.8, "PBE0-D3(BJ)": -117.6, "r²SCAN-D4": -112.2, "range": "11.7 kJ/mol, 10% of their mean size", "signs": "agree"}, "entropy_at_298_K_J_mol_K": -189.8, "parting": ["W–Br 2.47 Å, order 1.05", "H–N 1.02 Å, order 0.94"], "forming": ["W–N 2.34 Å, order 0.42", "H–Br 2.74 Å, order 0.00"], "charge_on_the_first_reactants_atoms_e": -0.21, "spin_on_them": 1.0}, {"what": "the products' complex", "enthalpy_over_the_free_reactants_at_298_K_kJ_mol": {"ωB97M-V": -30.8, "PW6B95-D3(BJ)": -20.8, "PBE0-D3(BJ)": -27.2, "r²SCAN-D4": -27.3, "range": "10.0 kJ/mol, 38% of their mean size", "signs": "agree"}, "entropy_at_298_K_J_mol_K": -151.4, "parting": ["W–Br 4.52 Å, order 0.03", "H–N 2.21 Å, order 0.00"], "forming": ["W–N 1.94 Å, order 1.25", "H–Br 1.43 Å, order 0.93"], "charge_on_the_first_reactants_atoms_e": -0.1, "spin_on_them": 1.02}]}], "rates": {"°C": [100, 200, 300, 400], "log10_rate_constant_cm3_per_molecule_and_s": {"ωB97M-V": [-18.5, -17.8, -17.3, -16.9], "PW6B95-D3(BJ)": [-18.7, -17.9, -17.4, -17.0], "PBE0-D3(BJ)": [-18.0, -17.4, -16.9, -16.6], "r²SCAN-D4": [-17.8, -17.2, -16.8, -16.5], "range": [0.9, 0.7, 0.6, 0.5]}, "ωB97M-V_log10_chance_per_collision": [-9.0, -8.4, -7.9, -7.5], "ωB97M-V_limited_at_300_°C_by": "a saddle", "ωB97M-V_tunnelling_factor_at_the_highest_saddle": [1.4, 1.3, 1.2, 1.1]}, "doubts": ["An open 5d shell has strong spin–orbit coupling, which is left out, and can move these energies by tens of kJ/mol."], "run_times": ["search over shapes, conformers and spins, with the learned potential OrbMol-v2, 4 runs (2 to 14 atoms): 14 to 33 s each on 4 vCPUs (AMD EPYC, Intel Xeon).", "ωB97X-D3(BJ) relaxations and vibrations, and single points in four functionals, in PySCF, 2 runs (6 to 14 atoms): 5,411 to 6,955 s each on 16 vCPUs (AMD EPYC, Intel Xeon).", "ωB97X-D3(BJ) relaxations and vibrations, and single points in four functionals, in PySCF, 2 runs (2 to 10 atoms): 10 to 95 s each on 4 vCPUs (AMD EPYC).", "search for a reaction's path, with the learned potential OrbMol-v2, 2 runs (16 atoms): 354 to 470 s each on 16 vCPUs (AMD EPYC).", "ωB97X-D3(BJ) saddle search and vibrations, and single points in four functionals, in PySCF, 3 runs (16 atoms): 5,592 to 20,134 s each on 16 vCPUs (AMD EPYC).", "ωB97X-D3(BJ) relaxation of a complex, its vibrations, and single points in four functionals, in PySCF, 3 runs (16 atoms): 7,037 to 8,288 s each on 16 vCPUs (AMD EPYC, Intel Xeon)."]}